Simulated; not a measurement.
{"film": "amorphous In–Ga–Zn oxide (In:Ga:Zn = 1:3:6)", "defect": "a doubly ionised oxygen vacancy", "series": "Oxygen vacancies in whole cells of amorphous In–Ga–Zn oxides, from film to film", "method": "Plane-wave PAW DFT in our DFT code, at the one k-point (¼, ¼, ¼) and at the film's own fixed lattice. r²SCAN found the structures, with the middle of a smooth cutoff at 330 eV in the searches and then at 540 eV. HSE06, DD-PBE0 and HISS are single points at those structures, at 510 eV. DD-PBE0 has 1/ε∞ = 0.288 of exact exchange, by the film's calculated ε∞, and HISS is a double range-separated hybrid. An even number of electrons was relaxed without spin, and then tested for a lower magnetic state in r²SCAN, but not in the hybrids. \"HSE06, relaxed\" has each structure converged again in HSE06. The search alone was at the k-point (½, ½, ½). A site is named by the metals about its O in the perfect film. A vacancy's site is the O's place that is left over when all O are matched to those by the least movement. The vacancy was relaxed at every O, and again with each near O halfway into it. Further starts came from a learned potential, which relaxed nine hard shakes at every O, and annealed the 16 lowest sites for 16 ps at up to 900 K. The neutral vacancy was relaxed at every O and about the lowest ionised forms, with metals drawn together, but had no anneal of its own, which may raise the level. A neutral form counts only if it keeps its electrons, though one that gives them to the conduction band may lie lower. A minimum or a hop wasn't kept if its atoms that move over 0.5 Å (16 or more, for a neutral form) form a chain across the cell, and so join their own images. A glass can relax for good when it's disturbed. So at low or limiting minima the defect was undone and the film relaxed, and any gain of over 0.05 eV was added back there, and at each minimum that is nearer to that film than to the first. That test can miss a gain, so a low site may still owe some of its depth to one. It can also find a gain that a form hadn't taken, which puts that form too high. A vacancy's O was put back in its own place and in other holes, 24 of them for the lowest sites. Hops between those minima were then tried in rounds, the likeliest to carry the flow first, by nudged elastic bands, and each saddle was converged and relaxed down both sides. It gets the lesser of their gains, and lies no lower than either. A converged elastic band also joins its own ends, at its top, and a low one that failed to was run longer, with twice the images. A band can step over a narrow saddle or a gain, or pass through a minimum or a hop that spans the cell, and so may join its ends too low. A minimum's chain across the cell was counted from the first film. But once the search had ended, up to two refused minima of charge +2 were tested further, if they lay over 0.05 eV under the lowest and had no chain as counted from a film that had relaxed for good. Each was kept if it stayed that low after more tests for a gain, and also after allowing for its change against plain vacancies in a cell four times as large. A gain that those tests found was also added back at any kept minimum that is nearer to its film than to every earlier one. The long-range barrier is the top of the lowest way that was found from a site to its own periodic image, over the cell's lowest site, without the zero-point energy. The diffusivity D is that of one defect in equilibrium on the whole periodic network, as the mean of three axes. The search aims at the lowest way in any direction, so D is often that of one channel, which repeats from cell to cell. Rates are from harmonic transition-state theory with quantum modes and no thermal expansion, times Skodje and Truhlar's tunnelling factor for a parabolic barrier. A prefactor is one saddle's rate divided by exp(−barrier/kT), so it includes the zero-point energy, which the barrier leaves out. Every method's rate has r²SCAN's prefactor, in which any other mode within 15 cm⁻¹ of zero counts as 15. The modes are the whole cell's, at the search's settings. A site's share of the time includes its vibrations' free energy, and a rate from the lowest site counts only for that site's share. Only the sites and saddles that matter most were converged at 540 eV, and have their own hybrids and modes. The rest keep the search's energies, moved as those moved on average, though a hybrid can reorder them by a few tenths of an eV. A linear fit of ours, of the hybrids' energies to interatomic distances, then picked any further minima of charge +2 that a hybrid might put under the lowest, and up to three of those were converged too. One was passed over if it lay in another relaxed film, or if its own or a neighbour's undoing showed a gain in r²SCAN, or by that fit one of over half its depth in a hybrid. No value is the fit's. It also picked saddles to converge, where their assumed heights made a hybrid's way across seem too low or too high. A step's free energy is never taken as lower than that of either end. Where unconverged minima more than halved D in that way, the weightiest were converged too. A missed hop would make D too low, and a missed deeper site too high. A real film also has rarer and deeper sites than one cell, and other defects that trap, so fewer defects should move more slowly there. A formation energy has the Fermi level at the same method's conduction edge, with the atoms at rest, counts O from ½O₂ and H from ½H₂, and has Kumagai and Oba's correction for a charge's images, as the mean over the cell's converged structures at that charge. The level is the Fermi level at which the lowest forms that were found at the two charges tie, wherever they lie in the cell. It's counted from that edge, so one in the gap is negative. D is the vacancy's, as the net flow of O that it carries, and not a tracer's. D at the edge is for the Fermi level at the conduction edge, if the ionised vacancy freely becomes the cell's lowest neutral one, which is assumed not to move. That one's hops would raise it, and a lower neutral form would lower it. It leaves out the charge +1, and the change in vibrations between those two. In, Ga and Zn count as bonded to O within 2.65, 2.35 and 2.5 Å, and to H within 2.45, 2.2 and 2.25. A bond to O is broken or made if it passes that by 0.15 Å on both sides.", "film's_making": "The film is modelled by 8 cubic, periodic and stoichiometric cells of 154 atoms, with no surface and no hydrogen of their own. A learned potential cooled each from a melt, at 10 K/ps from 1,900 to 700 K, at no pressure. r²SCAN relaxed the cells to zero pressure, though a cube keeps a shear stress of about 1 GPa, and aged them: it put a vacancy (neutral, and +2) or a proton at each O, or a hydride beside each metal atom, relaxed, undid that and relaxed again, and kept any form that was over 0.04 eV lower with no O–O or metal–metal bond. A wider search can still find lower ones. A sputtered or ALD film isn't made so, and its structure may differ.", "known_errors": "An ionised vacancy's change fills much of so small a cell, so one cell's figures are rough. In six cells of different compositions, r²SCAN's search went on with more starts at every O, about 65% more hops and a longer anneal at 1,000 K. That found a lower way across in three, by 0.10 to 0.32 eV, and moved the barrier by 0.13 eV (root mean square; 9%) and D at 300 °C by 0.9 of a decade. In 12 cells the lowest site and the two weightiest saddles were converged again in a cell eight times as large, in r²SCAN at the lower cutoff and with no new search. The heights of 19 saddles moved by 0.27 eV (root mean square; 19% of the mean barrier), and by up to 0.8, while 5 didn't converge. None of those cells was of lowered density. A minimum that is nearer to several relaxed films than to the first takes the greatest of their gains, which may be too much. At the search's own sites every method takes r²SCAN's gain, which the lowest has in about a third of the cells. Some of a site's depth in a hybrid may be a gain of the film's that r²SCAN lacks. The remaining tests were of single hops in such films. At the full cutoff and with opposite finite differences, 12 hops' r²SCAN prefactors moved by 0.08 of a decade (root mean square; 20%), but the harmonic approximation itself wasn't tested. At the same structures, 31 r²SCAN barriers differed in VASP by 0.05 eV (root mean square; 6%). Against the RPA at the same structures, 36 barriers of defects with H were on average 12% lower in r²SCAN, and 7 to 8% in HSE06 and DD-PBE0, while HISS's scattered by 12%. For 24 of bare vacancies, the root mean square difference was 5% in HSE06 and DD-PBE0, 10% in r²SCAN and 14% in HISS.", "lab_check": "We found no measured barrier or rate that is known to be this defect's, so these values are unchecked. Models of films' anneals and transistors' drift that were built on like calculations have missed their tests against measurements.", "cell": {"name": "cell 4", "atoms": "In7 Ga21 Zn42 O84", "side_Å": 12.47, "film's_density_g/cm³": 5.44, "defects_per_cm³": "5e+20"}, "search": "656 relaxations and 720 tried hops gave 567 minima and 330 saddles that were kept. Of those, 7 sites and 9 tops were converged at 540 eV and kept, which in r²SCAN at 300 °C have 93% of the defect's time and 90% of the resistance. The main ones are given.", "lowest_sites": [{"site": "O 79 (GaZn3)", "film's_change": {"furthest_move": "Zn by 1.61 Å", "move_over_0.5_Å": "6 Zn, 9 O and 1 Ga", "bonds_broken": "3 In–O, 2 Ga–O and 8 Zn–O", "bonds_made": "1 In–O, 3 Ga–O and 8 Zn–O"}, "over_the_lowest_eV": {"r²SCAN": 0.0, "HSE06": 0.08, "DD-PBE0": 0.09, "HISS": 0.28, "HSE06, relaxed": 0.1}, "share_of_the_defect's_time_in_r²SCAN": {"100 °C": "34%", "400 °C": "18%"}, "notes": ["Here or in a minimum beside it the film itself has relaxed for good, for which 0.29 eV, from the search, was added to every method's energy."]}, {"site": "O 91 (In2GaZn)", "film's_change": {"furthest_move": "O by 1.21 Å", "move_over_0.5_Å": "3 O and 1 Zn", "bonds_broken": "1 Ga–O and 3 Zn–O", "bonds_made": "1 In–O and 1 Zn–O"}, "over_the_lowest_eV": {"r²SCAN": 0.0, "HSE06": 0.0, "DD-PBE0": 0.0, "HISS": 0.07, "HSE06, relaxed": 0.0}, "share_of_the_defect's_time_in_r²SCAN": {"100 °C": "52%", "400 °C": "46%"}}, {"site": "O 146 (In2Zn2)", "film's_change": {"furthest_move": "O by 1.51 Å", "move_over_0.5_Å": "8 O and 5 Zn", "bonds_broken": "2 Ga–O and 4 Zn–O", "bonds_made": "2 In–O and 4 Zn–O"}, "over_the_lowest_eV": {"r²SCAN": 0.09, "HSE06": 0.03, "DD-PBE0": 0.01, "HISS": 0.0, "HSE06, relaxed": 0.03}, "share_of_the_defect's_time_in_r²SCAN": {"100 °C": "4%", "400 °C": "13%"}}], "lowest_way_across_in_r²SCAN": {"steps": 16, "sites": "O 90 (Ga2Zn2), O 106 (In2GaZn), O 91 (In2GaZn), O 146 (In2Zn2), O 89 (InGaZn2), O 139 (GaZn3), O 114 (Ga2Zn2), O 90 (Ga2Zn2)"}, "limiting_steps": [{"step": "O moves into the vacancy", "top": "a saddle", "sites": ["In2GaZn", "In2GaZn"], "O_moves_Å": 2.1, "film's_change": {"furthest_move": "O by 2.10 Å", "move_over_0.5_Å": "4 O, 2 Zn, 1 Ga and 1 In", "bonds_broken": "1 In–O, 1 Ga–O and 3 Zn–O", "bonds_made": "1 In–O, 2 Ga–O and 4 Zn–O"}, "moving_O's_metals": "In at 2.02 Å (5 O), In at 2.05 Å (5 O)", "atoms_within_3.5_Å_of_the_moving_O_xyz": "O 0.00 0.00 0.00; In 1.69 0.68 0.87; In -1.44 -1.38 0.47; O -1.07 -1.19 -2.17; O 1.49 2.19 -0.65; Ga -0.31 2.67 -0.64; Ga 0.67 -1.82 -2.11; O 1.26 -0.33 2.71; O -3.00 -0.02 0.32; O -1.48 2.07 -1.87; Ga -1.36 0.52 -2.83; O -0.27 -3.15 1.10", "imaginary_wavenumber_cm⁻¹": 140, "over_the_lowest_site_eV": {"r²SCAN": 1.03, "HSE06": 1.08, "DD-PBE0": 1.09, "HISS": 1.21, "HSE06, relaxed": 1.09}, "prefactor_from_r²SCAN's_lowest_site_THz": {"100 °C": 24.0, "200 °C": 30.0, "300 °C": 35.0, "400 °C": 38.0}, "share_of_the_network's_resistance_in_r²SCAN": {"100 °C": "43%", "400 °C": "14%"}}, {"step": "O moves into the vacancy", "top": "a saddle", "sites": ["InZn3", "InZn3"], "O_moves_Å": 1.89, "film's_change": {"furthest_move": "O by 1.89 Å", "move_over_0.5_Å": "5 O, 1 In and 2 Zn", "bonds_broken": "2 In–O and 6 Zn–O", "bonds_made": "1 In–O, 1 Ga–O and 1 Zn–O"}, "moving_O's_metals": "Zn at 1.89 Å (4 O), Zn at 1.91 Å (4 O), Zn at 1.97 Å (4 O)", "atoms_within_3.5_Å_of_the_moving_O_xyz": "O 0.00 0.00 0.00; Zn 0.16 1.88 0.05; Zn 0.04 -1.28 1.41; Zn 1.87 -0.43 -0.44; O 1.31 -2.36 0.15; O 1.90 1.69 -1.02; In -2.07 -0.70 -2.34; O 1.51 -0.81 2.79; O -1.58 -2.30 1.82; O -1.30 3.04 -0.44; O -0.67 -2.21 -2.51; O 1.48 2.77 1.44", "imaginary_wavenumber_cm⁻¹": 56, "over_the_lowest_site_eV": {"r²SCAN": 1.12, "HSE06": 1.25, "DD-PBE0": 1.28, "HISS": 1.46, "HSE06, relaxed": 1.25}, "prefactor_from_r²SCAN's_lowest_site_THz": {"100 °C": 67.0, "200 °C": 75.0, "300 °C": 80.0, "400 °C": 83.0}, "share_of_the_network's_resistance_in_r²SCAN": {"100 °C": "13%", "400 °C": "21%"}, "sets_the_barrier_in": ["HISS"]}, {"step": "O moves into the vacancy", "top": "a saddle", "sites": ["InZn3", "InZn3"], "O_moves_Å": 1.92, "film's_change": {"furthest_move": "O by 1.92 Å", "move_over_0.5_Å": "6 O, 1 In and 2 Zn", "bonds_broken": "1 In–O, 1 Ga–O and 1 Zn–O", "bonds_made": "3 In–O and 7 Zn–O"}, "moving_O's_metals": "Zn at 1.90 Å (4 O), Zn at 1.93 Å (4 O), Zn at 1.97 Å (4 O)", "atoms_within_3.5_Å_of_the_moving_O_xyz": "O 0.00 0.00 0.00; Zn 0.18 1.88 0.10; Zn 0.02 -1.26 1.47; Zn 1.87 -0.48 -0.38; O 1.27 -2.37 0.23; O 1.95 1.76 -0.93; In -2.06 -0.66 -2.21; O 1.50 -0.78 2.84; O -1.29 3.05 -0.35; O -1.60 -2.28 1.87; O -0.71 -2.21 -2.43; Zn 0.20 -3.28 -1.14", "imaginary_wavenumber_cm⁻¹": 60, "over_the_lowest_site_eV": {"r²SCAN": 1.11, "HSE06": 1.26, "DD-PBE0": 1.3, "HISS": 1.5, "HSE06, relaxed": 1.26}, "prefactor_from_r²SCAN's_lowest_site_THz": {"100 °C": 58.0, "200 °C": 66.0, "300 °C": 70.0, "400 °C": 73.0}, "share_of_the_network's_resistance_in_r²SCAN": {"100 °C": "14%", "400 °C": "21%"}}, {"step": "the film rearranges about the defect", "top": "a saddle", "sites": ["Ga2Zn2", "Ga2Zn2"], "O_moves_Å": 1.23, "film's_change": {"furthest_move": "O by 1.23 Å", "move_over_0.5_Å": "1 O, 1 Ga and 1 Zn", "bonds_broken": "1 Ga–O and 2 Zn–O", "bonds_made": "2 Ga–O and 1 Zn–O"}, "moving_O's_metals": "Ga at 1.79 Å (4 O), Zn at 1.88 Å (4 O)", "atoms_within_3.5_Å_of_the_moving_O_xyz": "O 0.00 0.00 0.00; Ga -0.59 -0.17 -1.69; Zn -0.97 0.36 1.56; Ga 2.57 0.56 0.25; O 2.38 -1.28 0.11; O 0.90 -1.28 -2.32; Zn 0.42 2.47 -1.58; Ga 1.31 -2.49 -0.98; O -2.50 1.39 0.92; O 2.04 1.26 1.86; O 2.33 1.34 -1.40; O -0.42 1.21 -2.79; O -2.34 -0.86 -1.88; O -1.11 -1.28 2.69; Zn -0.41 -2.89 1.61; O 0.86 3.37 0.18", "imaginary_wavenumber_cm⁻¹": 87, "over_the_lowest_site_eV": {"r²SCAN": 1.04, "HSE06": 1.18, "DD-PBE0": 1.23, "HISS": 1.48, "HSE06, relaxed": 1.19}, "prefactor_from_r²SCAN's_lowest_site_THz": {"100 °C": 180.0, "200 °C": 180.0, "300 °C": 180.0, "400 °C": 180.0}, "share_of_the_network's_resistance_in_r²SCAN": {"100 °C": "11%", "400 °C": "6%"}, "sets_the_barrier_in": ["r²SCAN", "HSE06", "DD-PBE0", "HSE06, relaxed"]}], "long-range_barrier_eV": {"r²SCAN": 1.04, "HSE06": 1.18, "DD-PBE0": 1.23, "HISS": 1.46, "HSE06, relaxed": 1.19}, "its_range_across_methods": {"eV": 0.43, "percent_of_their_mean": 35}, "that_barrier_plus_the_lowest_site's_formation_energy_eV": {"r²SCAN": 3.53, "HSE06": 3.88, "DD-PBE0": 4.87, "HISS": 4.98, "HSE06, relaxed": 3.99}, "plainly_relaxed_vacancies_over_the_lowest_site_in_r²SCAN_eV": {"least": 0.0, "median": 1.4}, "level_(+2/0)_between_the_lowest_forms,_from_the_conduction_edge_eV": {"r²SCAN": 0.15, "HSE06": -0.05, "DD-PBE0": -0.5, "HISS": -0.3, "HSE06, relaxed": -0.13}, "diffusivity": {"100 °C": {"log10_of_D_in_cm²/s": {"r²SCAN": -15.2, "HSE06": -16.5, "DD-PBE0": -17.1, "HISS": -20.0, "HSE06, relaxed": -16.6}, "range_in_decades": 4.8, "log10_of_D_at_the_edge": {"r²SCAN": -15.2, "HSE06": -17.8, "DD-PBE0": -30.2, "HISS": -28.0, "HSE06, relaxed": -20.0}}, "200 °C": {"log10_of_D_in_cm²/s": {"r²SCAN": -12.2, "HSE06": -13.3, "DD-PBE0": -13.7, "HISS": -15.8, "HSE06, relaxed": -13.4}, "range_in_decades": 3.7, "log10_of_D_at_the_edge": {"r²SCAN": -12.2, "HSE06": -14.2, "DD-PBE0": -24.0, "HISS": -22.1, "HSE06, relaxed": -15.9}}, "300 °C": {"log10_of_D_in_cm²/s": {"r²SCAN": -10.2, "HSE06": -11.2, "DD-PBE0": -11.5, "HISS": -13.1, "HSE06, relaxed": -11.2}, "range_in_decades": 2.9, "log10_of_D_at_the_edge": {"r²SCAN": -10.2}}, "400 °C": {"log10_of_D_in_cm²/s": {"r²SCAN": -8.9, "HSE06": -9.6, "DD-PBE0": -9.9, "HISS": -11.2, "HSE06, relaxed": -9.7}, "range_in_decades": 2.3, "log10_of_D_at_the_edge": {"r²SCAN": -8.9, "HSE06": -10.2, "DD-PBE0": -16.9, "HISS": -15.5, "HSE06, relaxed": -11.3}}}, "Arrhenius_fit_of_D": {"activation_energy_eV": {"r²SCAN": 1.05, "HSE06": 1.14, "DD-PBE0": 1.2, "HISS": 1.46, "HSE06, relaxed": 1.15}, "log10_of_D0_in_cm²/s": {"r²SCAN": -1.0, "HSE06": -1.1, "DD-PBE0": -1.0, "HISS": -0.3, "HSE06, relaxed": -1.1}}, "notes": ["The defect was undone at 61 minima of charge +2, and gains of up to 0.80 eV were added back at 29 of all 567. Without that, r²SCAN's barrier in the search would be 1.32 eV and not 1.03."], "run_times": ["rough r²SCAN relaxations of a search, in our DFT code, 11 runs (154 atoms): 41 to 273 s each on 8 vCPUs (AMD EPYC).", "rough r²SCAN searches for saddles, from guesses or nudged elastic bands, with their descents, in our DFT code, 240 runs (153 atoms): 33 to 160 s each on one H200.", "rough r²SCAN relaxations of a search, in our DFT code, 209 runs (154 atoms): 8 to 45 s each on one H200.", "rough r²SCAN nudged elastic bands with twice the images, and their saddles and descents, in our DFT code, 5 runs (153 atoms): 44 to 108 s each on one H200.", "r²SCAN relaxation and single point, in our DFT code, 7 runs (153 atoms): 13 to 21 s each on one H200.", "single points in HSE06, DD-PBE0, HISS, with the search for lower states, in our DFT code, 16 runs (153 atoms): 35 to 69 s each on one H200.", "HSE06 relaxation and single point, in our DFT code, 7 runs (153 atoms): 21 to 27 s each on one H200.", "the whole cell's rough r²SCAN force constants, by finite differences, in our DFT code, 16 runs (153 atoms): 102 to 135 s each on one H200.", "r²SCAN saddle search and single point, in our DFT code, 9 runs (153 atoms): 13 to 20 s each on one H200.", "HSE06 saddle search and single point, in our DFT code, 9 runs (153 atoms): 24 to 38 s each on one H200.", "the molecule O₂ in each method, in our DFT code (2 atoms): 270 s on 8 vCPUs (AMD EPYC)."]}